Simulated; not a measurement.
{"formula": "Fr4RhO5", "space_group": "I4", "property": "orbital make-up of the electronic states", "method": {"name": "r²SCAN, with Löwdin's projections of the states", "program": "our DFT code", "known_error": "In our tests on 61 crystals, our DFT code and VASP agreed within 0.05 eV on a centre and 1 point on a share nine times in ten, but another choice of orbitals often changes a share by 10 to 60% of itself, and typically moves a centre by 0.1 eV, or by 0.3 for an early metal's d and 0.7 for a metal's p."}, "notes": ["Our DFT code projects the states on free atoms' orbitals, made orthogonal by Löwdin's method, and our own script averages over energy, so counts and shares are approximate.", "A shell's centre is the mean energy of the middle 80% of its filled states, over all its element's atoms, and its marks are the means around their 10% and 90% points. Its count includes its share of the bonds, so a formally empty shell has one too.", "What a shell has below the lowest energy that is counted, as in the 2s bands of N, O and F, is left out, so its count can be short.", "Energies are from the valence-band top, and states are counted down to −12 eV. A shell may have gaps between its marks, so its centre is a mean and needn't be a level. Weight in a distant band can pull a mark far out, and the centre too.", "The shares of the highest filled and the lowest empty state are means over any states that are degenerate with them. Those within 0.3 eV can differ, since a flatter band nearby can outweigh that state.", "The rest of the states lies in shells that aren't named, such as most elements' outer s, or in no orbital, as between the atoms. Most metals' empty p shells aren't projected on, so their neighbours' counts and shares take in part of that weight.", "The values leave out spin–orbit coupling.", "The remaining notes are on the crystal's structure and ground state.", "Nearly all the compounds of Fr from which the hull is built are copies of like elements' compounds, so a missing competing phase is likelier than usual.", "The magnetic orders were compared without spin–orbit coupling, which is strong on Rh, and can change which is lowest.", "r²SCAN can choose the wrong magnetic order, or give one to a crystal that really has none."], "caution": "The crystal's structure or ground state is in some doubt; see the notes after the results.", "structure": {"cell": {"a": 9.033, "c": 6.003}, "sites": [["Fr", "8c", 0.1073, 0.2989, 0], ["Rh", "2a", 0, 0, 0.4512], ["O", "2a", 0, 0, 0.1456], ["O", "8c", 0.068, 0.198, 0.5014]], "relaxed_in": "r²SCAN", "starting_structure": "a guess, made by putting other elements into another crystal's structure, with its cell estimated from like compounds, by learned potentials and a fit to DFT's volumes"}, "values": {"filled_shells": {"Rh 4d": {"electrons_per_atom": 6.6, "centre_eV": -4.5, "lower_mark_eV": -5.7, "upper_mark_eV": -0.8}, "O 2p": {"electrons_per_atom": 5.0, "centre_eV": -1.99, "lower_mark_eV": -5.2, "upper_mark_eV": -0.3}}, "shares_within_0.3_eV_of_the_valence_band_top_percent": {"O 2p": 73, "Rh 4d": 21, "the rest": 6}, "shares_within_0.3_eV_of_the_conduction_band_bottom_percent": {"O 2p": 53, "Rh 4d": 39, "the rest": 8}, "shares_of_the_highest_filled_state_percent": {"O 2p": 85, "Rh 4d": 10, "the rest": 5}, "shares_of_the_lowest_empty_state_percent": {"O 2p": 49, "Rh 4d": 42, "the rest": 9}}, "ground_state": {"method": "r²SCAN", "program": "our DFT code", "energy_above_hull_meV_per_atom": 14, "magnetic_order": "antiferromagnetic"}, "notes_on_the_results": {"notes": ["The remaining notes are on the crystal's structure and ground state.", "Without a U, the gap in r²SCAN of a compound with moments on an open d shell can be several times too narrow."]}, "run_times": {"this_property": ["Our DFT code, r²SCAN single point with density of states (20 atoms, 36 k-points, 324-point k-mesh for the density of states, spin-polarised): 3.3 min on 16 vCPUs (Intel Xeon)."]}}